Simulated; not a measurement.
{"material": "I4₁22 CdAs₂(100) on P6₃/mmc BN(0001)", "family": "junctions of semiconductors and insulators", "design": {"substrate": "BN", "film": "CdAs2", "fit": 1}, "method": "One abrupt interface between two stoichiometric slabs in vacuum, at 0 K, with the film strained to the substrate. Indices are on the axes of each space group's standard setting. Each crystal was relaxed beforehand in r²SCAN+rVV10 in VASP. The learned potential PET-MAD ranked its faces and endings, and with D3 chose the arrangement, and but for magnetic metals and some other magnets set the film's thinning and inner displacements and each slab's far face, which DFT holds as they are. r²SCAN+rVV10 in our DFT code (PAW, 480 eV, dipole correction) relaxed up to 6 Å on each side of the interface, and the same atoms of each slab alone, for up to three pairs of endings. The values are those of the pair with the highest work of separation less the cost of its two cuts, which is the potential's less what the bare slabs gain in DFT. Band edges are those of the unstrained bulk crystals in HSE06, plus any spin–orbit shift from r²SCAN in VASP, lined up by the atoms' potentials in each slab's middle, and followed to the interface along any field there.", "check_against_measurements": {"summary": "The valence offsets were compared with published measurements on 103 pairs, whatever face was measured, and the conduction offsets on 40, many of them derived from measured gaps. They were 0.91 and 0.93 eV off (root mean square). Half of the valence offsets were within 0.38 eV, but 19 missed by over 1 eV, and the worst by 3.9 eV. Sorted afterwards, those with a face that is said to be made neutral by a partly filled plane, or with a warning of a field, did no better than predicting no change, and those with a gap of over 6 eV were about 1.2 eV off. The work and the dipole are unchecked. About a fifth of the library was added after this comparison: most of its magnets, ordered alloys and semimetals, every crystal of over 24 atoms, and those with Pr, Nd or a noble gas.", "properties": {"valence offset": {"bar": "missed, with a mean error in a change of 0.92 eV, against a bar of 0.35 and 1.76 for predicting no change", "least_change_taken_as_resolved": "0.95 eV"}, "conduction offset": {"bar": "missed, with a mean error in a change of 0.70 eV, against a bar of 0.35 and 1.42 for predicting no change", "least_change_taken_as_resolved": "0.95 eV"}}}, "known_limit": "Our DFT code often warns that a k-mesh, which is shifted off Γ, lacks the crystal's symmetry. For 107 bulk crystals with that warning, the HSE06 gaps were within 0.1 eV of VASP's. Its effect on the slabs is untested.", "warnings": ["Nothing tests how far the two crystals would react in time, or whether this interface could be grown. Other faces, endings or oxygen contents can give very different values."], "caution": "Some of these results are doubtful; see the notes after them.", "substrate": {"formula": "BN", "space_group": "P6_3/mmc", "lattice_lengths_A": [2.502, 2.502, 6.471], "face": "(0001)", "cells_in_the_ending": 1, "outer_planes_before_relaxing": "BN, BN at 3.2 Å", "on_the_relaxed_bare_face": "each element's outermost atom lies at a depth of 0.0 Å for B and 0.0 Å for N", "hse06_gap_eV": 5.52, "r2scan_rvv10_gap_without_spin_orbit_coupling_eV": 4.72, "spin_orbit_coupling_included": false, "bare_ionisation_energy_eV": 6.59, "bare_electron_affinity_eV": 1.07}, "film": {"formula": "CdAs2", "space_group": "I4_122", "lattice_lengths_A": [7.997, 7.997, 4.701], "face": "(100)", "cells_in_the_ending": 1, "outer_planes_before_relaxing": "Cd, As at 0.5 Å, As₂ at 2.0 Å (the cut goes through a plane of Cd₂, and leaves it partly filled, with Cd)", "on_the_relaxed_bare_face": "each element's outermost atom lies at a depth of 0.0 Å for Cd and 0.4 Å for As", "note": "The lattice lengths are the unstrained crystal's, and the bare levels the strained film's.", "hse06_gap_eV": 0.91, "r2scan_rvv10_gap_without_spin_orbit_coupling_eV": 0.6, "spin_orbit_coupling_included": true, "bare_ionisation_energy_eV": 4.94, "bare_electron_affinity_eV": 4.03}, "fit": "2 cells of CdAs₂(100) on 13 of BN(0001), with [01-1] along [7-5-20], in 70.5 Å² and 228 atoms; the film is strained by −2.3% and −4.0% in the plane and +4.3% along its normal", "values": {"valence_offset_eV": 2.65, "conduction_offset_eV": -1.96, "work_of_separation_J_per_m2": 0.23, "shortest_distance_across_A": 3.22, "interface_dipole_eV": 1.0, "alignment": "straddling (type I), with the lower conduction edge in CdAs₂ and the higher valence edge in CdAs₂"}, "standard_errors": {}, "definitions": {"valence_offset_eV": "The film's valence edge less the substrate's.", "conduction_offset_eV": "The film's conduction edge less the substrate's.", "work_of_separation_J_per_m2": "The energy to part the interface into two relaxed slabs, with the film still strained.", "shortest_distance_across_A": "The shortest distance between an atom of the substrate and one of the film.", "interface_dipole_eV": "How far joining raises the film's levels against the substrate's, from where a common vacuum level puts them."}, "search": ["the learned potential PET-MAD, with D3's dispersion, relaxed 32 placings, and has a work of separation of 0.14 J/m² for this one", "BN ends, before relaxing and in one cell of its face, in BN, BN at 3.2 Å", "CdAs₂ ends, before relaxing and in one cell of its face, in Cd, As at 0.5 Å, As₂ at 2.0 Å (the cut goes through a plane of Cd₂, and leaves it partly filled, with Cd)", "CdAs₂ is chiral, and the search may have laid it in either hand"], "other_endings": [], "bonding": "shortest distance across 3.22 Å (Cd–N, the film's atom first); contacts within 1.17 times their covalent radii and 0.7 Å of both atoms' shortest: none", "structure": {"cell_A": [[-2.502, 8.668, 0.0], [-6.256, -6.501, 0.0], [0.0, 0.0, 57.6]], "symbols": "B N B N B N B N B N B N B N B N B N B N B N B N B N B N B N B N B N B N B N B N B N B N B N B N B N B N B N B N B N B N B N B N B N B N B N B N B N B N B N B N B N B N B N B N B N B N B N B N B N B N B N B N B N B N B N B N B N B N B N B N B N B N B N B N B N B N B N B N B N B N B N B N B N B N B N B N B N B N Cd As As As As Cd Cd As As As As Cd Cd As As As As Cd Cd As As As As Cd Cd As As As As Cd Cd As As As As Cd Cd As As As As Cd Cd As As As As Cd Cd As As As As Cd Cd As As As As Cd Cd As As As As Cd Cd As As As As Cd", "substrate_atoms": 156, "positions_from_the_learned_potential_A": [[-4.99, -2.89, 6.78], [-3.74, -3.61, 6.78], [-3.76, -3.62, 10.1], [-5.01, -2.9, 10.1], [-5.0, -2.89, 13.47], [-3.75, -3.61, 13.47], [-3.75, -3.61, 16.71], [-5.0, -2.89, 16.71], [-5.0, -2.9, 20.06], [-3.75, -3.62, 20.06], [-3.78, -3.69, 23.46], [-5.03, -2.96, 23.47], [-6.24, -0.72, 6.78], [-4.99, -1.44, 6.78], [-5.01, -1.45, 10.1], [-6.27, -0.73, 10.1], [-6.26, -0.72, 13.47], [-5.0, -1.44, 13.47], [-5.0, -1.44, 16.71], [-6.26, -0.72, 16.71], [-6.25, -0.74, 20.06], [-5.0, -1.46, 20.06], [-5.02, -1.52, 23.46], [-6.28, -0.79, 23.51], [-7.49, 1.44, 6.78], [-6.24, 0.72, 6.78], [-6.27, 0.71, 10.1], [-7.52, 1.44, 10.1], [-7.51, 1.44, 13.47], [-6.26, 0.72, 13.47], [-6.26, 0.72, 16.71], [-7.51, 1.44, 16.71], [-7.5, 1.43, 20.06], [-6.25, 0.71, 20.06], [-6.27, 0.66, 23.43], [-7.53, 1.37, 23.38], [-3.74, -0.72, 6.78], [-2.49, -1.44, 6.78], [-2.51, -1.45, 10.1], [-3.76, -0.73, 10.1], [-3.75, -0.72, 13.47], [-2.5, -1.44, 13.47], [-2.5, -1.44, 16.71], [-3.75, -0.72, 16.71], [-3.75, -0.73, 20.06], [-2.5, -1.46, 20.06], [-2.53, -1.52, 23.44], [-3.77, -0.79, 23.41], [-4.99, 1.44, 6.78], [-3.74, 0.72, 6.78], [-3.76, 0.71, 10.1], [-5.01, 1.44, 10.1], [-5.0, 1.44, 13.47], [-3.75, 0.72, 13.47], [-3.75, 0.72, 16.71], [-5.0, 1.44, 16.71], [-5.0, 1.43, 20.06], [-3.75, 0.71, 20.06], [-3.77, 0.65, 23.4], [-5.02, 1.37, 23.41], [-6.24, 3.61, 6.78], [-4.99, 2.89, 6.78], [-5.01, 2.88, 10.1], [-6.27, 3.6, 10.1], [-6.26, 3.61, 13.47], [-5.0, 2.89, 13.47], [-5.0, 2.89, 16.71], [-6.26, 3.61, 16.71], [-6.25, 3.6, 20.06], [-5.0, 2.88, 20.06], [-5.03, 2.82, 23.44], [-6.28, 3.54, 23.43], [-2.49, 1.44, 6.78], [-1.23, 0.72, 6.78], [-1.26, 0.71, 10.1], [-2.51, 1.44, 10.1], [-2.5, 1.44, 13.47], [-1.25, 0.72, 13.47], [-1.25, 0.72, 16.71], [-2.5, 1.44, 16.71], [-2.5, 1.43, 20.06], [-1.25, 0.71, 20.06], [-1.27, 0.66, 23.4], [-2.52, 1.38, 23.37], [-3.74, 3.61, 6.78], [-2.49, 2.89, 6.78], [-2.51, 2.88, 10.1], [-3.76, 3.6, 10.1], [-3.75, 3.61, 13.47], [-2.5, 2.89, 13.47], [-2.5, 2.89, 16.71], [-3.75, 3.61, 16.71], [-3.75, 3.6, 20.06], [-2.5, 2.88, 20.07], [-2.52, 2.82, 23.43], [-3.77, 3.54, 23.45], [-4.99, 5.78, 6.78], [-3.74, 5.06, 6.78], [-3.76, 5.05, 10.1], [-5.01, 5.77, 10.1], [-5.0, 5.78, 13.47], [-3.75, 5.06, 13.47], [-3.75, 5.06, 16.71], [-5.0, 5.78, 16.71], [-5.0, 5.77, 20.06], [-3.75, 5.04, 20.07], [-3.78, 4.98, 23.45], [-5.03, 5.71, 23.46], [-6.24, -5.06, 6.78], [-7.49, 2.89, 6.78], [-7.52, 2.88, 10.1], [-6.27, -5.07, 10.1], [-6.26, -5.06, 13.47], [-7.51, 2.89, 13.47], [-7.51, 2.89, 16.71], [-6.26, -5.06, 16.71], [-6.25, -5.07, 20.06], [-7.5, 2.88, 20.06], [-7.53, 2.82, 23.4], [-6.28, -5.13, 23.4], [-1.23, 3.61, 6.78], [-6.24, -3.61, 6.78], [-6.27, -3.62, 10.1], [-1.26, 3.6, 10.1], [-1.25, 3.61, 13.47], [-6.26, -3.61, 13.47], [-6.26, -3.61, 16.71], [-1.25, 3.61, 16.71], [-1.25, 3.6, 20.07], [-6.25, -3.62, 20.07], [-6.28, -3.68, 23.45], [-1.27, 3.54, 23.46], [-2.49, 5.78, 6.78], [-7.49, -1.44, 6.78], [-7.52, -1.45, 10.1], [-2.51, 5.77, 10.1], [-2.5, 5.78, 13.47], [-7.51, -1.44, 13.47], [-7.51, -1.44, 16.71], [-2.5, 5.78, 16.71], [-2.5, 5.77, 20.07], [-7.5, -1.46, 20.07], [-7.53, -1.52, 23.48], [-2.52, 5.71, 23.46], [-1.23, -0.72, 6.78], [-2.49, 7.22, 6.78], [-2.51, 7.21, 10.1], [-1.26, -0.73, 10.1], [-1.25, -0.72, 13.47], [-2.5, 7.22, 13.47], [-2.5, 7.22, 16.71], [-1.25, -0.72, 16.71], [-1.25, -0.73, 20.06], [-2.5, 7.21, 20.06], [-2.51, 7.15, 23.43], [-1.27, -0.79, 23.49], [-5.76, 3.79, 50.82], [-2.73, 4.89, 50.66], [-7.28, -0.6, 49.24], [-3.91, 3.42, 49.06], [-4.74, 5.25, 47.66], [-2.51, 6.71, 47.19], [-2.4, 2.67, 46.89], [-1.3, 0.27, 46.43], [-6.1, -4.99, 44.94], [-7.16, 0.14, 44.95], [-7.88, 1.9, 43.43], [-5.74, 3.39, 42.86], [-3.77, 6.92, 42.86], [-2.56, 4.61, 42.28], [-7.35, -0.66, 40.77], [-4.03, 3.39, 40.77], [-4.75, 5.15, 39.26], [-2.61, 6.64, 38.69], [-2.52, 2.59, 38.69], [-1.31, 0.28, 38.11], [-6.1, -4.99, 36.6], [-7.16, 0.14, 36.6], [-7.88, 1.9, 35.09], [-5.74, 3.39, 34.52], [-3.77, 6.92, 34.52], [-2.56, 4.61, 33.94], [-7.35, -0.66, 32.43], [-4.03, 3.39, 32.43], [-4.75, 5.15, 30.94], [-2.67, 6.79, 30.5], [-2.59, 2.69, 30.17], [-1.3, 0.37, 29.74], [-6.11, -4.84, 28.24], [-7.32, 0.3, 28.29], [-7.56, 2.19, 26.78], [-1.16, -0.73, 26.21], [-1.38, 2.71, 50.82], [-4.61, -2.7, 50.66], [-2.9, -1.68, 49.24], [-5.78, -4.17, 49.06], [-6.62, -2.34, 47.66], [-4.39, -0.88, 47.19], [-6.78, 3.75, 46.89], [-5.68, 1.35, 46.43], [-4.22, 2.59, 44.94], [-2.78, -0.95, 44.95], [-3.5, 0.82, 43.43], [-1.36, 2.3, 42.86], [-5.65, -0.66, 42.86], [-4.44, -2.97, 42.28], [-2.97, -1.74, 40.77], [-5.91, -4.2, 40.77], [-6.63, -2.43, 39.26], [-4.48, -0.95, 38.69], [-6.9, 3.67, 38.69], [-5.69, 1.36, 38.11], [-4.22, 2.59, 36.6], [-2.78, -0.95, 36.6], [-3.5, 0.82, 35.09], [-1.36, 2.3, 34.52], [-5.65, -0.66, 34.52], [-4.44, -2.97, 33.94], [-2.97, -1.74, 32.43], [-5.91, -4.2, 32.43], [-6.65, -2.43, 30.94], [-4.53, -0.88, 30.41], [-6.91, 3.75, 30.25], [-5.66, 1.4, 29.71], [-4.28, 2.62, 28.11], [-2.76, -1.0, 28.34], [-3.44, 0.78, 26.76], [-5.6, -0.67, 26.59]], "relaxed_positions_A": [[-4.99, -2.89, 6.78], [-3.74, -3.61, 6.78], [-3.76, -3.62, 10.1], [-5.01, -2.9, 10.1], [-5.0, -2.89, 13.47], [-3.75, -3.61, 13.47], [-3.75, -3.61, 16.71], [-5.0, -2.89, 16.71], [-5.01, -2.91, 19.98], [-3.76, -3.63, 19.98], [-3.75, -3.65, 23.3], [-5.0, -2.93, 23.31], [-6.24, -0.72, 6.78], [-4.99, -1.44, 6.78], [-5.01, -1.45, 10.1], [-6.27, -0.73, 10.1], [-6.26, -0.72, 13.47], [-5.0, -1.44, 13.47], [-5.0, -1.44, 16.71], [-6.26, -0.72, 16.71], [-6.26, -0.75, 19.98], [-5.01, -1.47, 19.98], [-4.99, -1.48, 23.29], [-6.25, -0.76, 23.33], [-7.49, 1.44, 6.78], [-6.24, 0.72, 6.78], [-6.27, 0.71, 10.1], [-7.52, 1.44, 10.1], [-7.51, 1.44, 13.47], [-6.26, 0.72, 13.47], [-6.26, 0.72, 16.71], [-7.51, 1.44, 16.71], [-7.51, 1.42, 19.98], [-6.26, 0.7, 19.98], [-6.25, 0.69, 23.25], [-7.5, 1.41, 23.22], [-3.74, -0.72, 6.78], [-2.49, -1.44, 6.78], [-2.51, -1.45, 10.1], [-3.76, -0.73, 10.1], [-3.75, -0.72, 13.47], [-2.5, -1.44, 13.47], [-2.5, -1.44, 16.71], [-3.75, -0.72, 16.71], [-3.75, -0.75, 19.98], [-2.5, -1.47, 19.98], [-2.5, -1.48, 23.27], [-3.75, -0.76, 23.25], [-4.99, 1.44, 6.78], [-3.74, 0.72, 6.78], [-3.76, 0.71, 10.1], [-5.01, 1.44, 10.1], [-5.0, 1.44, 13.47], [-3.75, 0.72, 13.47], [-3.75, 0.72, 16.71], [-5.0, 1.44, 16.71], [-5.01, 1.42, 19.98], [-3.75, 0.7, 19.98], [-3.74, 0.69, 23.25], [-5.0, 1.41, 23.24], [-6.24, 3.61, 6.78], [-4.99, 2.89, 6.78], [-5.01, 2.88, 10.1], [-6.27, 3.6, 10.1], [-6.26, 3.61, 13.47], [-5.0, 2.89, 13.47], [-5.0, 2.89, 16.71], [-6.26, 3.61, 16.71], [-6.26, 3.59, 19.98], [-5.01, 2.87, 19.98], [-5.0, 2.85, 23.27], [-6.25, 3.57, 23.28], [-2.49, 1.44, 6.78], [-1.23, 0.72, 6.78], [-1.26, 0.71, 10.1], [-2.51, 1.44, 10.1], [-2.5, 1.44, 13.47], [-1.25, 0.72, 13.47], [-1.25, 0.72, 16.71], [-2.5, 1.44, 16.71], [-2.5, 1.42, 19.98], [-1.25, 0.7, 19.98], [-1.24, 0.69, 23.25], [-2.49, 1.41, 23.22], [-3.74, 3.61, 6.78], [-2.49, 2.89, 6.78], [-2.51, 2.88, 10.1], [-3.76, 3.6, 10.1], [-3.75, 3.61, 13.47], [-2.5, 2.89, 13.47], [-2.5, 2.89, 16.71], [-3.75, 3.61, 16.71], [-3.76, 3.59, 19.98], [-2.5, 2.87, 19.98], [-2.5, 2.85, 23.28], [-3.75, 3.57, 23.29], [-4.99, 5.78, 6.78], [-3.74, 5.06, 6.78], [-3.76, 5.05, 10.1], [-5.01, 5.77, 10.1], [-5.0, 5.78, 13.47], [-3.75, 5.06, 13.47], [-3.75, 5.06, 16.71], [-5.0, 5.78, 16.71], [-5.01, 5.76, 19.98], [-3.75, 5.03, 19.98], [-3.75, 5.02, 23.31], [-5.0, 5.74, 23.31], [-6.24, -5.06, 6.78], [-7.49, 2.89, 6.78], [-7.52, 2.88, 10.1], [-6.27, -5.07, 10.1], [-6.26, -5.06, 13.47], [-7.51, 2.89, 13.47], [-7.51, 2.89, 16.71], [-6.26, -5.06, 16.71], [-6.26, -5.08, 19.98], [-7.51, 2.87, 19.98], [-7.5, 2.85, 23.26], [-6.25, -5.09, 23.27], [-1.23, 3.61, 6.78], [-6.24, -3.61, 6.78], [-6.27, -3.62, 10.1], [-1.26, 3.6, 10.1], [-1.25, 3.61, 13.47], [-6.26, -3.61, 13.47], [-6.26, -3.61, 16.71], [-1.25, 3.61, 16.71], [-1.25, 3.59, 19.98], [-6.26, -3.63, 19.98], [-6.25, -3.65, 23.3], [-1.24, 3.57, 23.31], [-2.49, 5.78, 6.78], [-7.49, -1.44, 6.78], [-7.52, -1.45, 10.1], [-2.51, 5.77, 10.1], [-2.5, 5.78, 13.47], [-7.51, -1.44, 13.47], [-7.51, -1.44, 16.71], [-2.5, 5.78, 16.71], [-2.5, 5.76, 19.98], [-7.51, -1.47, 19.99], [-7.5, -1.49, 23.31], [-2.49, 5.74, 23.31], [-1.23, -0.72, 6.78], [-2.49, 7.22, 6.78], [-2.51, 7.21, 10.1], [-1.26, -0.73, 10.1], [-1.25, -0.72, 13.47], [-2.5, 7.22, 13.47], [-2.5, 7.22, 16.71], [-1.25, -0.72, 16.71], [-1.25, -0.74, 19.98], [-2.5, 7.2, 19.98], [-2.49, 7.19, 23.26], [-1.24, -0.76, 23.27], [-5.79, 3.78, 50.72], [-2.76, 4.88, 50.56], [-7.31, -0.61, 49.14], [-3.94, 3.4, 48.96], [-4.77, 5.23, 47.56], [-2.54, 6.69, 47.09], [-2.43, 2.66, 46.79], [-1.33, 0.26, 46.34], [-6.13, -5.0, 44.85], [-7.19, 0.12, 44.85], [-7.91, 1.89, 43.33], [-5.76, 3.38, 42.77], [-3.8, 6.91, 42.77], [-2.59, 4.6, 42.19], [-7.38, -0.67, 40.67], [-4.06, 3.37, 40.68], [-4.78, 5.14, 39.16], [-2.64, 6.63, 38.59], [-2.55, 2.58, 38.6], [-1.34, 0.27, 38.01], [-6.13, -5.0, 36.5], [-7.19, 0.12, 36.51], [-7.91, 1.89, 34.99], [-5.76, 3.38, 34.42], [-3.8, 6.91, 34.42], [-2.59, 4.6, 33.84], [-7.38, -0.67, 32.33], [-4.06, 3.37, 32.33], [-4.79, 5.14, 30.83], [-2.69, 6.79, 30.44], [-2.6, 2.7, 30.09], [-1.3, 0.35, 29.62], [-6.17, -4.86, 28.05], [-7.3, 0.21, 28.22], [-7.61, 2.09, 26.65], [-1.1, -1.27, 26.45], [-1.41, 2.7, 50.72], [-4.64, -2.71, 50.56], [-2.93, -1.69, 49.14], [-5.81, -4.18, 48.96], [-6.65, -2.35, 47.56], [-4.42, -0.89, 47.09], [-6.81, 3.74, 46.79], [-5.71, 1.34, 46.34], [-4.25, 2.58, 44.85], [-2.81, -0.96, 44.85], [-3.53, 0.81, 43.33], [-1.39, 2.29, 42.77], [-5.68, -0.67, 42.77], [-4.47, -2.98, 42.19], [-3.0, -1.75, 40.67], [-5.94, -4.21, 40.68], [-6.66, -2.44, 39.16], [-4.51, -0.96, 38.59], [-6.93, 3.66, 38.6], [-5.72, 1.35, 38.01], [-4.25, 2.58, 36.5], [-2.81, -0.96, 36.51], [-3.53, 0.81, 34.99], [-1.39, 2.29, 34.42], [-5.68, -0.67, 34.42], [-4.47, -2.98, 33.84], [-3.0, -1.75, 32.33], [-5.94, -4.21, 32.33], [-6.67, -2.44, 30.83], [-4.57, -0.81, 30.43], [-6.98, 3.78, 30.09], [-5.67, 1.44, 29.63], [-4.3, 2.71, 28.05], [-2.92, -0.89, 28.22], [-3.25, 0.99, 26.65], [-5.49, -0.22, 26.45]], "largest_force_eV_per_A": 0.076}, "notes_on_the_results": {"warnings": ["CdAs₂'s bare levels, and so the dipole, are those of its partly filled plane, and may be far from a real surface's. So may the line-up, where the crystals hardly bond.", "Alone, the slab of CdAs₂ has rearranged, moving an atom of Cd by 2.6 Å. Its bare levels are that slab's, and the work is measured against it."]}, "run_times": ["structure search with the learned potential PET-MAD and D3 (228 atoms): 1,172 s on 16 vCPUs (AMD EPYC).", "r²SCAN+rVV10 potentials and edges of a bulk crystal in our DFT code, 2 runs (4 to 6 atoms): 3 to 7 s each on 16 vCPUs (AMD EPYC).", "HSE06 band edges of a bulk crystal in our DFT code, 2 runs (4 to 6 atoms): 4 to 24 s each on 16 vCPUs (AMD EPYC).", "r²SCAN+rVV10 relaxation of a slab in our DFT code, 3 runs (72 to 228 atoms): 36 to 2,392 s each on 16 vCPUs (AMD EPYC, Intel Xeon).", "r²SCAN+rVV10 single point of a slab in our DFT code, 3 runs (72 to 228 atoms): 149 to 462 s each on 16 vCPUs (AMD EPYC, Intel Xeon)."]}